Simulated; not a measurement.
{"series": "Pairs of Li on a site of Ga with a defect on a site of N in wurtzite GaN, at the charge -2", "what_changes": "the partner", "about": "These values are gathered from the members' own records, and the series may have further members that aren't given here. A pair of members is compared in the methods that have both. The methods disagree on it if two put it in opposite orders, each by more than any stated margin, and it's otherwise too close to tell if one is within that margin. Signs are counted likewise. A percentage is null where the mean size is within the margin. Agreement between methods doesn't show that they're right.", "quantities": [{"quantity": "the relaxation volume with the Fermi level tied to the valence band's edge, in Å³", "methods_and_checks": ["Plane-wave PAW DFT, from supercells' stresses, with each method on its own lattice. Against measurements, and as a share of their mean size, HSE06 missed the volumes of 12 dopants in Si, Ge, GaAs and diamond by 20% on average, the pressure shifts of 16 levels in Si, Ge, GaAs and InP by 19%, and the traceless dipoles of 6 defects in Si and diamond by 26%, with every clear sign right. Most of those levels' shifts are largely the band's own. No other host was checked, and so no oxide or nitride."], "members": [{"member": "As on a site of N", "HSE06": 16.2, "DD-r²SCAN": 16.0, "r²SCAN": 15.8, "HSEsol": 15.4}, {"member": "P on a site of N", "HSE06": 13.9, "DD-r²SCAN": 13.7, "r²SCAN": 13.5}], "agreement": {"margin": 0.7, "all methods": {"on_each_member's_sign": {"agree": 2, "disagree": 0}, "on_each_pair's_order": {"agree": 1, "disagree": 0}}, "DD-r²SCAN against HSE06": {"on_each_member's_sign": {"agree": 2, "disagree": 0}, "on_each_pair's_order": {"agree": 1, "disagree": 0}, "mean_difference": -0.2, "mean_absolute_difference_as_percent_of_the_mean_size": 1.3, "mean_absolute_difference_in_changes_between_members_as_percent_of_their_mean_size": 0.0}, "r²SCAN against HSE06": {"on_each_member's_sign": {"agree": 2, "disagree": 0}, "on_each_pair's_order": {"agree": 1, "disagree": 0}, "mean_difference": -0.4, "mean_absolute_difference_as_percent_of_the_mean_size": 2.7, "mean_absolute_difference_in_changes_between_members_as_percent_of_their_mean_size": 0.0}}}]}